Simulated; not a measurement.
{"property": "nucleation of a metal on a surface: a small cluster, flat against heaped", "metal": "Sb", "atoms": 2, "substrate": "Pt(111)", "series": ["Sb clusters on Pt(111), by the number of atoms", "Clusters of 2 atoms on Pt(111), by the metal", "Clusters of 2 Sb atoms, by the substrate"], "slab": "The slab was cut from the bulk crystal, and its lowest 32 atoms are held. Its cell has 64 atoms.", "method": "Plane-wave PAW DFT, with a dipole correction, a 3×3 k-mesh and 0.15 eV of Gaussian smearing, from which the energies are extrapolated to none. r²SCAN+rVV10 (cutoff 570 eV) chose the structures. RPBE (420 eV) and PBEsol (420 eV) relaxed those again wherever they give a value, with no wider search. Each of these has its own lattice constant. In the DFT code each final energy had a search for lower electronic states with collinear spins, which doesn't try every magnetic order. There is no spin–orbit, zero-point or thermal term, and no vibrations were calculated. The free atom is in each method's lowest state, which needn't be the real atom's.", "search": "The learned potentials PET-MAD-S v1.6.0 and PET-OMat-S v1.0.0 (with D3) relaxed 200 random, grown and altered starts, and any that split or came within 4.3 Å of its periodic image was dropped. r²SCAN+rVV10 at 450 eV on a 2×2 k-mesh shifted off Γ began to relax 5 of their low structures, and went on with 2, of which 2 had the full settings. A potential also chose some of the relaxations' steps, but every structure here ends on DFT's own forces (at most 0.06 eV/Å, or 0.08 in the other relaxed methods).", "definitions": "A cluster is heaped if an atom sits on top of others, or stands over 1.2 Å above one and clearly further from the slab, so an upright one counts. Any other is called flat, and can be tilted, puckered or even three-dimensional. Either may be a saddle. One under which a bond of the slab has parted counts apart, as reacted. Reactions, alloying and defects weren't searched for. But for their difference, the energies are of the lower of flat and heaped, and a positive binding is a gain.", "known_errors": "This method missed our own marks against measurements. In r²SCAN+rVV10, dimers' binding on metals had a median error of 47% (0.09 eV; always guessing the measured median gives 34%), too strong in 6 of 14, with the right sign in 10 of 11 changes over 0.1 eV. Lone atoms' binding, nearly all on metals, had a median error of 26% (0.53 eV; always guessing the measured median gives 15%), too strong in 21 of 26, with the right sign in 48 of 62 changes over 0.1 eV. Whether the flat cluster of six is the lower gave the observed wetting in 50 of 59 pairs, and wrongly said 'wets' in 9 and 'does not wet' in 0, while guessing that metals alone are wetted gets 50. No nitride, silica or passivated face was among these. A search of twice the effort from another seed, on 25 random pairs of this sort, ended over 0.1 eV lower for 8 of 129 structures and as much higher for 1 (by at most 1.2 eV, or 11% of that one's binding against free atoms). It found 6 forms that the first hadn't, and missed 3. With a denser mesh (and a metal one layer thicker) or a wider sheet, the binding per atom of 12 clusters of four against free atoms moved by at most 0.09 eV (2%). Heaped less flat moved by at most 0.11 eV (10% of its mean size), but for one case whose new search missed the lowest heap, by 2.0 eV.", "doubts": ["Some of these results are doubtful; see the notes after them."], "energies_eV": {"binding per atom, against lone adatoms": {"r²SCAN+rVV10": -0.26, "RPBE": -0.23, "PBEsol": -0.22}, "binding of the last atom, against a lone adatom": {"r²SCAN+rVV10": -0.52, "RPBE": -0.47, "PBEsol": -0.44}, "binding per atom, against free atoms": {"r²SCAN+rVV10": 4.78, "RPBE": 3.95, "PBEsol": 4.92}}, "agreement_on_the_sign": {"binding per atom, against lone adatoms": "all 3 methods agree"}, "forms_not_found": {"heaped": "The potentials' search gave no heaped structure, so DFT tried none."}, "structures_in_r²SCAN+rVV10": {"surface_cell_ang": [[11.1, 0.0], [5.55, 9.62]], "flat": {"shape": "a line", "raised_atoms": 0, "distances_between_neighbours_ang": [3.35], "each_atom's_nearest_in_the_slab_ang": ["Pt 2.53, Pt 2.55, Pt 2.67", "Pt 2.53, Pt 2.55, Pt 2.67"], "heights_over_the_clean_slab's_highest_atom_but_H_ang": [2.06, 2.06], "largest_move_of_a_slab_atom_but_H_ang": 0.23, "bader_charge_e": 1.44, "atoms'_Hirshfeld_moments_muB": [0.0, 0.0], "moment_of_the_cell_muB": 0.0, "work_function_eV": 4.98, "binding_within_the_cluster_lifted_off_and_frozen_eV": 1.2, "binding_of_that_frozen_cluster_to_the_slab_eV": 8.36, "distance_to_its_periodic_image_ang": 7.8, "atoms_from_its_middle_ang": ["Sb 0.83 1.45 0.00", "Sb -0.83 -1.45 0.00"], "nearest_slab_atoms_ang": ["Pt -2.28 -2.00 -2.01", "Pt 0.60 2.98 -2.01", "Pt 0.69 -2.01 -1.97", "Pt 2.09 0.42 -1.97", "Pt -0.83 0.48 -1.85"]}}, "lone_adatom": {"binding_against_the_free_atom_eV": {"r²SCAN+rVV10": 5.04, "RPBE": 4.19, "PBEsol": 5.14}, "in_r²SCAN+rVV10": {"each_atom's_nearest_in_the_slab_ang": ["Pt 2.56, Pt 2.56, Pt 2.56"], "heights_over_the_clean_slab's_highest_atom_but_H_ang": [2.02], "largest_move_of_a_slab_atom_but_H_ang": 0.14, "bader_charge_e": 0.8, "atoms'_Hirshfeld_moments_muB": [0.0], "moment_of_the_cell_muB": 0.0, "work_function_eV": 5.31}}, "free_atom's_unpaired_electrons": {"r²SCAN+rVV10": 3.0, "RPBE": 3.0, "PBEsol": 3.0}, "clean_slab_in_r²SCAN+rVV10": {"work_function_eV": 5.83}, "notes_on_the_results": {"doubts": ["The program questioned the state or energy of the lone adatom in r²SCAN+rVV10 (unconfirmed_nonmagnetic_state), the flat cluster in r²SCAN+rVV10 (unconfirmed_nonmagnetic_state) and the clean slab in r²SCAN+rVV10 (unconfirmed_nonmagnetic_state)."]}, "run_times": ["search for a cluster's structures on the learned potential PET-MAD-S v1.6.0, 2 runs (65 to 66 atoms): 156 to 255 s each on 8 vCPUs (AMD EPYC).", "search for a cluster's structures on the learned potential PET-OMat-S v1.0.0, 2 runs (65 to 66 atoms): 71 to 140 s each on 8 vCPUs (AMD EPYC, Intel Xeon).", "r²SCAN+rVV10 points of a first look at a cluster (first steps chosen on PET-MAD-S v1.6.0, corrected to them), in the DFT code, 4 runs (65 to 66 atoms): 17 to 24 s each on one H100.", "r²SCAN+rVV10 points of a first look at a cluster (first steps chosen on PET-OMat-S v1.0.0, corrected to them), in the DFT code, 5 runs (65 to 66 atoms): 16 to 20 s each on one H100.", "r²SCAN+rVV10 points that relax a cluster (first steps chosen on PET-OMat-S v1.0.0, corrected to them), in the DFT code, 3 runs (65 to 66 atoms): 14 to 19 s each on one H100.", "r²SCAN+rVV10 points that relax a cluster, with the search for lower states (first steps chosen on PET-OMat-S v1.0.0, corrected to them), in the DFT code, 3 runs (65 to 66 atoms): 77 to 83 s each on one H100.", "r²SCAN+rVV10 points that relax a cluster, with the search for lower states (first steps chosen on PET-MAD-S v1.6.0, corrected to them), in the DFT code (66 atoms): 80 s on one H100.", "RPBE points that relax a cluster, with the search for lower states (first steps chosen on PET-OMat-S v1.0.0, corrected to them), in the DFT code, 2 runs (65 to 66 atoms): 27 to 31 s each on one H100.", "PBEsol points that relax a cluster, with the search for lower states (first steps chosen on PET-OMat-S v1.0.0, corrected to them), in the DFT code, 2 runs (65 to 66 atoms): 25 to 30 s each on one H100.", "r²SCAN+rVV10 single points of a cluster lifted off its slab, with the search for lower states, in the DFT code (2 atoms): 10 s on one H100.", "r²SCAN+rVV10 relaxation of a bulk metal in the DFT code (1 atoms): 10 s on 8 vCPUs (AMD EPYC).", "r²SCAN+rVV10 relaxation of a clean slab (64 atoms): 1,305 s on 16 vCPUs (AMD EPYC).", "test of whether clusters break a slab's bonds, on the learned potential PET-MAD-S v1.6.0 (68 atoms): 206 s on 4 vCPUs (AMD EPYC).", "test of whether clusters break a slab's bonds, on the learned potential PET-OMat-S v1.0.0 (68 atoms): 97 s on 4 vCPUs (AMD EPYC).", "RPBE relaxation of a bulk metal in the DFT code (1 atoms): 8 s on 8 vCPUs (AMD EPYC).", "RPBE relaxation of a clean slab, 2 runs (64 atoms): 14 to 230 s each on 16 vCPUs (AMD EPYC).", "PBEsol relaxation of a bulk metal in the DFT code (1 atoms): 7 s on 8 vCPUs (AMD EPYC).", "PBEsol relaxation of a clean slab, 2 runs (64 atoms): 18 to 236 s each on 16 vCPUs (AMD EPYC).", "r²SCAN+rVV10 single point of a clean slab, with the search for lower states, in the DFT code (64 atoms): 1,321 s on 16 vCPUs (AMD EPYC).", "r²SCAN+rVV10 states of a free atom in the DFT code (1 atoms): 58 s on 8 vCPUs (AMD EPYC).", "RPBE single point of a clean slab, with the search for lower states, in the DFT code (64 atoms): 271 s on 16 vCPUs (AMD EPYC).", "RPBE states of a free atom in the DFT code (1 atoms): 14 s on 8 vCPUs (AMD EPYC).", "PBEsol single point of a clean slab, with the search for lower states, in the DFT code (64 atoms): 246 s on 16 vCPUs (AMD EPYC).", "PBEsol states of a free atom in the DFT code (1 atoms): 12 s on 8 vCPUs (AMD EPYC)."]}